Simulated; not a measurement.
{"subject": "a clean grain boundary", "material": "WC (WC type)", "boundary": "(0001) twin boundary", "method": "Plane-wave PAW DFT in our DFT code, at 0 K, without vibrations or spin–orbit coupling. The cell is a periodic bicrystal of 16 atoms, with two equivalent boundaries about 11 Å apart. r²SCAN relaxed its atoms (to 0.01 eV/Å, from a shaken start in place of the program's test for saddles) and its third vector, with the other two held at r²SCAN's bulk lattice. The boundary's energy is the bicrystal's excess over the perfect crystal, on the same k-points in the plane. The work of separation is the energy to part one boundary into two faces in 4 times its repeat, so it has no plastic work and no larger reconstruction. The faces are as the cut leaves them, and may keep part of the boundary. They may also be rough, or rebuild within that repeat as they relax. r²SCAN relaxed the faces on a coarser mesh, and their energy is on one as fine as the bicrystal's. Wherever its k-points in the plane aren't the bicrystal's, the work counts from a further single point of the bicrystal on them. The values in PBEsol and RPBE are single points on r²SCAN's structures, scaled evenly to each method's own bulk volume. The bicrystal's mesh has 450 k-points, a Gaussian smearing of 0.15 eV is extrapolated to none, and the smooth cutoff's middle is 450 eV in r²SCAN, 450 eV in PBEsol and 450 eV in RPBE. The search for lower electronic states was on for these energies.", "search": "Potentials only proposed the structures. 1,061 trials, many with annealing, varied the grains' slide and the boundary's number of atoms, in repeats of up to 6 coincidence cells, at the crystal's own composition. Most ran on the learned potential NEP89, and the learned potential PET-MAD ranked the best. The first two searches, which were independent, ended on the same energy. r²SCAN relaxed 2 candidates, and this is the lowest that ended soundly, or the simplest within 0.003 J/m² plus 0.7% of it. The cut is the weaker in r²SCAN of the two weakest that the potential found in 264 trials, in the boundary's own repeat and a larger one. It tried flat and wavy cuts, and others from annealing which side each atom goes to, on a fitted count of broken bonds.", "lab_check": "Our energies of conducting compounds' boundaries have no lab check, as we found no usable measurement.", "our_tests": "These are of samples from all our crystals. Of 62 boundaries searched again, about three times as long and from other seeds, 4 fell by 3 to 5% in energy and no other by over 1%. In 30, grains 1.7 times as thick changed the energy by 1.3% on average (at most 6.5%), and the excess volume by 0.03 Å (10% of its mean). Relaxing 13 again, with no symmetry and the program's own tolerances and test for saddles, left 12 within 0.5%, while one grain of the other transformed. On six, VASP's r²SCAN was within 3% of our DFT code's in the work of separation, and in the energy within 4%, or 0.003 J/m² for a twin of 0.02.", "doubts": ["Its work of separation is an upper bound, as a larger repeat or a further search may find a weaker cut."], "geometry": {"relation": "The upper grain is the lower one turned by 180° about the boundary's normal.", "disorientation_deg": 60, "lower_grain's_directions": {"x": "[11-20]", "y": "[-1100]"}, "r²SCAN_lattice_constants_A": [2.913, 2.913, 2.836], "in_series": ["twins by 180° about the boundary's normal"]}, "boundary_energy_J_m2": {"r²SCAN": 0.751, "PBEsol": 0.67, "RPBE": 0.704}, "work_of_separation_J_m2": {"r²SCAN": 8.18, "PBEsol": 8.98, "RPBE": 7.17}, "agreement": "The methods agree on the sign of the boundary's energy, and span 11% of r²SCAN's value. The methods agree on the sign of the work of separation, and span 22% of r²SCAN's value.", "r²SCAN_plain_faces": {"about": "r²SCAN relaxed the perfect crystal's slab, 14 Å thick or more and in its smallest repeat, at the flat cut on this plane that the potential found weakest. Where the grains' planes differ, it's the mean of their two slabs. They weren't rebuilt, and here lie well above the faces that the boundary's own cut leaves. The work to those faces is the work of that cleaving less the boundary's energy.", "work_of_cleaving_the_perfect_crystal_J_m2": 9.97, "work_of_separation_to_those_faces_J_m2": 9.21}, "r²SCAN_form": {"about": "A bond joins unlike atoms within 2.75 Å, so any between like atoms go uncounted. An atom is disturbed if its nearest shells, of twelve or more atoms, lie, as a root mean square, over a tenth of the shortest bond from their places in either grain. A hole's radius is the distance from its middle to the nearest nucleus. Counts are for one boundary.", "excess_volume_A3_per_A2": -0.1, "repeat_in_coincidence_cells": 1, "repeat's_area_A2": 7.3, "the_boundary's_plane_is": "no mirror or glide plane", "disturbed_atoms_per_nm2": 40.8, "net_bonds_missing_per_nm2": 0.0, "bonds_cut_in_separation_per_nm2": 40.8, "shortest_distances_A": {"bicrystal": {"C–C": 2.79, "C–W": 2.17, "W–W": 2.82}, "bulk": {"C–C": 2.84, "C–W": 2.2, "W–W": 2.84}}, "roomiest_hole's_radius_A": {"bicrystal": 1.83, "bulk": 1.82}}, "r²SCAN_sites": {"about": "The 2 most disturbed of the boundary's unlike sites, and then the bulk's.", "columns": ["element", "height_over_the_boundary_A", "in_each_repeat", "bonds", "shortest_bond_A", "mean_bond_A", "voronoi_volume_A3", "bader_charge_e"], "rows": [["C", 0.0, 1, 6, 2.17, 2.17, 10.0, -1.58], ["W", 1.38, 2, 6, 2.17, 2.19, 10.3, 1.53], ["W", "bulk", null, 6, 2.2, 2.2, 10.4, 1.49], ["C", "bulk", null, 6, 2.2, 2.2, 10.4, -1.49]]}, "r²SCAN_other_forms": [{"repeat_in_coincidence_cells": 1, "boundary_energy_J_m2": 1.385, "excess_volume_A3_per_A2": 0.03}], "r²SCAN_structure": {"about": "The relaxed bicrystal, in Cartesian Å. One boundary lies at z = 11.24, and the other at about 0.", "cell": [[2.913, 0.0, 0.0], [-1.456, 2.522, 0.0], [0.0, 0.0, 22.486]], "atoms": ["C 1.46 0.00 0.00", "W 1.46 1.68 1.38", "C 1.46 0.00 2.79", "W 1.46 1.68 4.20", "C 1.46 0.00 5.62", "W 1.46 1.68 7.04", "C 1.46 0.00 8.45", "W 1.46 1.68 9.87", "C 1.46 0.00 11.24", "W 0.00 0.84 12.62", "C 1.46 0.00 14.04", "W 0.00 0.84 15.44", "C 1.46 0.00 16.86", "W 0.00 0.84 18.28", "C 1.46 0.00 19.69", "W 0.00 0.84 21.11"]}, "notes_on_the_results": {"doubts": ["In r²SCAN, PBEsol and RPBE the cleaved cell is spin-polarised."]}, "run_times": ["search for the boundary's low forms, on the learned potential NEP89 (in LAMMPS) and the learned potential PET-MAD, 2 runs: 753 to 829 s each on 16 vCPUs (Intel Xeon).", "r²SCAN relaxation of the bulk, in our DFT code (2 atoms): 23 s on 16 vCPUs (AMD EPYC).", "r²SCAN relaxation of one form of the boundary, with single points of it and of the perfect crystal, in our DFT code, 2 runs (16 to 20 atoms): 27 to 48 s each on 8 vCPUs (AMD EPYC, Intel Xeon).", "r²SCAN single points of the bicrystal and the perfect crystal, in our DFT code, 2 runs (16 to 20 atoms): 154 to 265 s each on 8 vCPUs (Intel Xeon).", "search for the weakest cut, on the learned potential PET-MAD, 2 runs (16 to 64 atoms): 22 to 49 s each on 16 vCPUs (AMD EPYC).", "r²SCAN relaxation and single point of the cleaved cell, in our DFT code, 3 runs (10 to 16 atoms): 118 to 301 s each on 8 vCPUs (AMD EPYC 9755, Intel Xeon).", "search for the weakest cut, by annealing on broken bonds and then on the learned potential PET-MAD, 2 runs (16 to 64 atoms): 45 to 75 s each on 16 vCPUs (AMD EPYC).", "r²SCAN relaxation and single point of the cleaved cell, in our DFT code, 2 runs (64 atoms): 29 to 50 s each on one H100.", "r²SCAN single point of the bicrystal, on the k-points of its wider cleaved cell, in our DFT code (16 atoms): 56 s on 8 vCPUs (Intel Xeon).", "PBEsol relaxation of the bulk, in our DFT code (2 atoms): 26 s on 16 vCPUs (AMD EPYC).", "PBEsol single points of the bicrystal and the perfect crystal, in our DFT code (16 atoms): 53 s on 8 vCPUs (AMD EPYC 9755).", "PBEsol single point of the cleaved cell, in our DFT code (64 atoms): 25 s on one H100.", "PBEsol single point of the bicrystal, on the k-points of its wider cleaved cell, in our DFT code (16 atoms): 27 s on 8 vCPUs (Intel Xeon).", "RPBE relaxation of the bulk, in our DFT code (2 atoms): 22 s on 16 vCPUs (AMD EPYC).", "RPBE single points of the bicrystal and the perfect crystal, in our DFT code (16 atoms): 38 s on 8 vCPUs (AMD EPYC 9755).", "RPBE single point of the cleaved cell, in our DFT code (64 atoms): 30 s on one H100.", "RPBE single point of the bicrystal, on the k-points of its wider cleaved cell, in our DFT code (16 atoms): 24 s on 8 vCPUs (Intel Xeon).", "search for the perfect crystal's weakest flat cut, on the learned potential PET-MAD (10 atoms): 15 s on 8 vCPUs (AMD EPYC)."]}